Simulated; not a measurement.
{"material": "amorphous Al₅₄Mg₂₈Ti₁₀Si₈ oxide", "family": "silicate, aluminate and oxynitride glasses", "design": {"Al": 54, "Mg": 28, "Sr": 0, "La": 0, "Y": 0, "Sc": 0, "Ta": 0, "Ti": 10, "nitrogen": 0}, "nominal_atomic_percent": {"Al": 22.04, "Mg": 11.43, "Ti": 4.08, "Si": 3.27, "O": 59.18}, "method": "One small cell of this glass, which a learned potential quenched from the melt. r²SCAN in the DFT code relaxed the atoms without spin, in a cell whose volume the potential had set, and HSE06 was run on the result. A gap lies between a cell's highest filled and lowest empty levels at Γ, so tail and defect states count. The formation energy is from the elements' crystals and O₂ and N₂ molecules, with no correction. The quench is many orders of magnitude faster than any real melt's, and the glass has no hydrogen or pores, so a deposited film may be denser or lighter. This composition may crystallise or unmix when it is really melted.", "check_against_measurements": "None of these values has been checked against measurements.", "atoms_in_the_cell": {"Al": 18, "Mg": 9, "O": 48, "Si": 3, "Ti": 3}, "shows_crystalline_order": false, "formation_energy_ev_per_atom": -3.053, "r2scan_gap_ev": 3.989, "hse06_gap_ev": 5.333, "relaxation": {"converged": true, "steps": 6, "energy_change_ev": -0.096, "largest_force_left_ev_per_angstrom": 0.041}, "structure_from_the_learned_potential": {"cubic_cell_side_angstrom": 9.894, "positions_angstrom": {"Al": [[1.706, 4.193, 0.773], [4.774, 0.656, 0.886], [7.726, 6.856, 4.697], [4.853, 4.793, 9.567], [6.849, 9.26, 6.773], [7.476, 3.261, 4.93], [0.225, 1.407, 5.196], [6.694, 5.243, 7.18], [4.543, 7.327, 7.826], [9.103, 0.825, 2.328], [7.073, 8.992, 9.325], [0.183, 3.428, 8.284], [4.979, 2.009, 8.04], [2.268, 1.217, 9.636], [7.016, 6.484, 1.464], [7.713, 2.066, 7.205], [0.112, 9.244, 7.731], [9.12, 4.084, 2.335]], "Mg": [[7.123, 2.411, 0.368], [3.825, 6.126, 2.027], [1.813, 9.36, 2.688], [1.867, 2.566, 3.013], [0.681, 8.1, 5.329], [4.753, 1.409, 5.165], [9.441, 7.424, 1.432], [4.412, 5.496, 4.993], [0.397, 4.872, 5.057]], "O": [[5.999, 2.692, 4.188], [8.235, 9.472, 7.973], [0.381, 7.564, 7.181], [0.42, 0.008, 6.146], [7.637, 0.28, 3.134], [1.272, 9.838, 8.9], [7.933, 6.023, 8.134], [0.046, 9.292, 1.725], [6.202, 1.077, 6.986], [0.451, 4.642, 9.515], [5.558, 5.788, 0.932], [3.624, 1.98, 3.609], [5.243, 9.284, 2.055], [1.798, 2.445, 0.873], [5.942, 8.39, 8.013], [7.627, 7.844, 0.555], [4.937, 9.423, 4.816], [8.471, 1.885, 5.612], [0.055, 4.658, 7.001], [8.467, 5.522, 1.605], [3.391, 7.683, 9.048], [7.341, 8.485, 5.324], [2.83, 4.69, 5.988], [3.97, 1.193, 9.165], [6.537, 5.798, 5.498], [1.01, 4.305, 2.453], [8.625, 2.47, 1.697], [5.151, 5.666, 8.005], [3.257, 4.851, 0.401], [0.536, 1.176, 3.485], [2.21, 7.428, 1.776], [9.468, 6.664, 4.621], [8.669, 2.429, 8.583], [7.01, 3.595, 6.632], [7.041, 7.237, 3.089], [8.695, 4.078, 4.05], [5.285, 2.304, 1.617], [3.919, 2.361, 6.631], [4.342, 4.485, 3.18], [3.9, 7.441, 6.224], [2.325, 8.733, 4.463], [6.403, 0.602, 9.875], [0.494, 7.274, 9.635], [2.882, 0.037, 1.067], [5.7, 3.317, 8.997], [1.4, 2.723, 5.343], [4.287, 7.064, 3.751], [1.77, 2.718, 7.924]], "Si": [[4.814, 2.955, 3.035], [2.501, 3.204, 6.492], [3.809, 8.194, 4.789]], "Ti": [[9.718, 6.143, 8.244], [6.341, 9.006, 3.414], [2.074, 8.261, 0.17]]}}, "structure_relaxed_by_dft": {"cubic_cell_side_angstrom": 9.894, "positions_angstrom": {"Al": [[1.698, 4.178, 0.754], [4.756, 0.637, 0.883], [7.744, 6.88, 4.707], [4.853, 4.791, 9.565], [6.879, 9.255, 6.783], [7.473, 3.247, 4.911], [0.234, 1.408, 5.207], [6.702, 5.278, 7.165], [4.529, 7.327, 7.828], [9.107, 0.827, 2.328], [7.067, 8.983, 9.333], [0.19, 3.45, 8.262], [4.973, 2.003, 8.047], [2.264, 1.18, 9.665], [7.02, 6.483, 1.47], [7.715, 2.105, 7.208], [0.116, 9.229, 7.759], [9.125, 4.09, 2.326]], "Mg": [[7.087, 2.386, 0.405], [3.833, 6.11, 2.029], [1.833, 9.326, 2.667], [1.856, 2.562, 3.004], [0.679, 8.112, 5.336], [4.725, 1.399, 5.157], [9.433, 7.436, 1.43], [4.442, 5.497, 4.97], [0.378, 4.881, 5.05]], "O": [[5.991, 2.667, 4.188], [8.238, 9.457, 8.001], [0.366, 7.556, 7.168], [0.438, 0.022, 6.18], [7.617, 0.296, 3.1], [1.266, 9.816, 8.934], [7.93, 6.054, 8.141], [0.058, 9.285, 1.748], [6.221, 1.087, 7.001], [0.446, 4.644, 9.507], [5.572, 5.771, 0.934], [3.612, 1.971, 3.606], [5.255, 9.251, 2.032], [1.775, 2.429, 0.87], [5.932, 8.396, 8.008], [7.62, 7.853, 0.577], [4.937, 9.416, 4.803], [8.479, 1.896, 5.623], [0.044, 4.687, 6.994], [8.476, 5.536, 1.607], [3.416, 7.626, 9.1], [7.385, 8.504, 5.339], [2.867, 4.695, 5.968], [3.959, 1.187, 9.161], [6.522, 5.843, 5.496], [1.012, 4.298, 2.44], [8.62, 2.474, 1.691], [5.151, 5.663, 7.996], [3.26, 4.827, 0.407], [0.524, 1.181, 3.494], [2.203, 7.425, 1.777], [9.488, 6.674, 4.601], [8.686, 2.44, 8.574], [7.015, 3.627, 6.613], [7.052, 7.246, 3.096], [8.688, 4.082, 4.043], [5.267, 2.29, 1.617], [3.922, 2.369, 6.63], [4.359, 4.467, 3.176], [3.882, 7.458, 6.231], [2.325, 8.745, 4.464], [6.389, 0.593, 9.872], [0.474, 7.289, 9.627], [2.895, 0.03, 1.081], [5.712, 3.307, 9.001], [1.393, 2.754, 5.333], [4.267, 7.06, 3.753], [1.775, 2.755, 7.91]], "Si": [[4.806, 2.933, 3.035], [2.5, 3.223, 6.484], [3.807, 8.196, 4.789]], "Ti": [[9.709, 6.154, 8.242], [6.348, 9.005, 3.382], [2.071, 8.221, 0.175]]}}, "run_times": ["a learned potential's quench at 7 K/ps in LAMMPS, 4 melts to a run, 4 runs (399 to 400 atoms): 3,070 to 3,106 s each on 4 vCPUs (AMD EPYC).", "a learned potential's quench of 6 small cells in LAMMPS (81 atoms): 233 s on 4 vCPUs (AMD EPYC).", "r²SCAN relaxation, 6 runs (81 to 83 atoms): 24 to 71 s each on 16 vCPUs (AMD EPYC, Intel Xeon).", "r²SCAN single point, 6 runs (81 to 83 atoms): 6 to 14 s each on 16 vCPUs (AMD EPYC, Intel Xeon).", "HSE06 single point, 6 runs (81 to 83 atoms): 12 to 31 s each on 16 vCPUs (AMD EPYC, Intel Xeon)."]}